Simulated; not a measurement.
{"title": "Diffusion of Al through Ta₂C, as an interstitial", "series": ["Al in conducting carbides, between the sites", "Guests in Ta₂C, between the sites"], "method": "Plane-wave PAW DFT in our DFT code, in a neutral periodic cell of the ideal crystal, of fixed size, at 0 K, with no zero-point energy or spin–orbit coupling. The learned potentials PET-MAD-S 1.6 and PET-OMat-S 1.0 proposed starting structures, and give none of the values. r²SCAN relaxed them with quicker settings: a 2×2×2 k-mesh, a smearing of 0.2 eV, coarser grids, larger cores for a host's late metals, and plane waves that fade out around 390 eV. r²SCAN's energies are single points at those structures, on a 6×6×6 mesh (interpolated from a coarser one) with that cutoff at 390 eV and a search for lower electronic and magnetic states, and are extrapolated from a smearing of 0.1 eV to none. PBEsol, RPBE and optB86b-vdW gave single points on the coarse mesh, with spin only where r²SCAN has moments and with those structures stretched to each one's own lattice, and take r²SCAN's correction for the mesh. HSE06 did likewise at r²SCAN's lattice, for r²SCAN's lowest form and highest saddle alone, though a hybrid on so coarse a mesh is unreliable in a conductor. Tantalum has 13 valence electrons.", "search": "As the barrier was high, each potential led a search of its own. In the one that is kept, the potential found 17 forms and tried 121 paths between them. Over both, r²SCAN made 53 relaxations, screened the saddles that could matter by single points, and made 30 climbing-image elastic bands, from bent starts. No saddle's vibrations were calculated. The search lets the guest push out a host atom that stays near, but adds no other defect to the ideal crystal. This is diffusion through the perfect lattice, while in a real film grain boundaries are often much faster.", "definitions": "The migration barrier is the highest saddle of the lowest path found on which the guest can travel without end, over the defect's lowest form. The highest saddle over the guest's own element is the solution energy plus the barrier. The guest comes from face-centred cubic Al. The host's formation energy takes its carbon from diamond. A relaxation volume is by how much the defect would swell the crystal at a fixed shape (which the bulk modulus also assumes), and directions are on the conventional cell's three axes.", "known_errors": "Interstitials' barriers in compounds haven't been checked against measurements. In tests, a final mesh 1.6 times as dense moved 9 barriers by 0.01 eV on average (0.4% of their size, and 0.03 eV at most), and 21 vacancies' formation energies by 0.03 eV on average (1.4% of their size, and 0.13 eV at most). Cells of twice the size moved 14 barriers by 0.09 eV on average (3.0% of their size, and 0.39 eV at most), and 12 vacancies' formation energies by 0.07 eV on average (2.3% of their size, and 0.29 eV at most). VASP in our DFT code's place moved 7 barriers by 0.01 eV on average (0.3% of their size, and 0.02 eV at most), and 4 vacancies' formation energies by 0.01 eV on average (0.3% of their size, and 0.02 eV at most). The search can miss a lower path or form. Of 53 routes that a test searched again, twice as hard and with other potentials, 4 ended with a saddle or a resting form over 0.1 eV lower, and 2 with one that much higher, by up to 23% of the barrier. ", "host": {"name": "Ta₂C", "structure": "anti-CdI₂ type", "space_group": "P-3m1 (164)", "r²SCAN lattice constants, Å": [3.11, 3.11, 4.942], "r²SCAN bulk modulus, GPa": 270, "supercell": "108 sites, at least 11.85 Å from their images", "formation energy, eV per atom": {"r²SCAN": -0.73, "PBEsol": -0.67, "RPBE": -0.66, "optB86b-vdW": -0.66}, "r²SCAN mean Bader charges, e": {"Ta": 1.0, "C": -2.01}, "r²SCAN chemical potentials, in eV from the pure elements'": {"Ta-rich": {"Ta": 0.0, "C": -2.19}, "C-rich": {"Ta": -1.1, "C": 0.0}}}, "values": {"migration barrier, eV": {"r²SCAN": 3.53, "PBEsol": 3.65, "RPBE": 3.46, "optB86b-vdW": 3.52, "HSE06": 3.7}, "solution energy, eV": {"r²SCAN": 5.59, "PBEsol": 5.12, "RPBE": 5.21, "optB86b-vdW": 5.17}, "highest saddle over the guest's own element, eV": {"r²SCAN": 9.13, "PBEsol": 8.77, "RPBE": 8.67, "optB86b-vdW": 8.69}, "directions": "That barrier is for travel within the (0 0 1) plane or any equivalent.", "migration barrier in all three dimensions (an upper bound), eV": {"r²SCAN": 4.22, "PBEsol": 4.5, "RPBE": 4.11, "optB86b-vdW": 4.19}, "agreement": "r²SCAN, PBEsol, RPBE and optB86b-vdW put the migration barrier from 3.46 to 3.65 eV, a spread of 5% of r²SCAN's value."}, "rates": {"about": "Each is log₁₀ of a rate in s⁻¹, as ν exp(−E/kT) with that functional's energy. ν is 8.1 THz, the frequency in a sine-shaped well of the limiting hop's r²SCAN height, length and mass. That leaves out the entropy and the number of equivalent hops, which can add two or more decades, and an error of 0.1 eV is 0.75 decades at 400 °C.", "one interstitial's passages over the highest saddle": {"100 °C": {"r²SCAN": -34.8, "PBEsol": -36.4, "RPBE": -33.8, "optB86b-vdW": -34.6}, "400 °C": {"r²SCAN": -13.6, "PBEsol": -14.4, "RPBE": -13.0, "optB86b-vdW": -13.4}, "800 °C": {"r²SCAN": -3.7, "PBEsol": -4.2, "RPBE": -3.3, "optB86b-vdW": -3.6}}}, "the lowest form, in r²SCAN": {"form": "The guest lies off the sites, 2.17 Å from the nearest.", "guest's nearest atoms' distances, Å": {"Ta": [2.37, 2.37, 2.37, 2.37, 2.37, 2.38], "C": [2.5, 2.5]}, "guest's Bader charge, e": 0.17, "guest's Bader volume, Å³": 10.9, "guest's moment, μB": 0.0, "relaxation volume, Å³": 17.8, "atoms around the guest (x y z from it, Å)": "Ta -1.68 0.97 1.36; Ta 1.69 0.97 1.36; Ta 0.00 -1.95 1.36; Ta -1.69 -0.97 -1.36; Ta 0.00 1.95 -1.36; Ta 1.69 -0.97 -1.36; C 0.00 0.00 -2.50; C 0.00 0.00 2.50"}, "the highest saddle, in r²SCAN": {"on a hop in which": "the guest moves 3.11 Å", "guest's nearest atoms' distances, Å": {"Ta": [2.14, 2.14, 2.66, 2.66, 2.66, 2.66]}, "guest's Bader charge, e": 0.4, "guest's Bader volume, Å³": 10.8, "guest's moment, μB": 0.0, "relaxation volume, Å³": 21.8, "atoms around the guest (x y z from it, Å)": "Ta 1.00 0.58 -1.80; Ta -1.00 -0.58 1.80; Ta -0.76 -2.22 -1.26; Ta -2.30 0.45 -1.26; Ta 2.30 -0.45 1.26; Ta 0.76 2.22 1.26; C 0.81 -1.36 -2.63; C -0.77 1.38 -2.63; C 0.77 -1.38 2.64; C -0.81 1.36 2.64; Ta 0.75 -3.10 1.25; Ta 2.32 -2.20 -1.25; Ta -2.31 2.20 1.25; Ta -0.75 3.11 -1.25"}, "path": {"about": "Energies here are r²SCAN's with the quicker settings, over form A, which is the lowest with the final ones. These hops can be repeated without end, and each round advances the guest by 3.11 Å along [1 0 0] on average.", "forms": {"A": {"energy, eV": 0.0, "form": "The guest lies off the sites, 2.17 Å from the nearest."}}, "hops": [{"from": "A", "to": "A", "in which": "the guest moves 3.11 Å", "top, eV": 3.56}]}, "run_times": ["r²SCAN relaxation of the perfect supercell, in our DFT code (108 atoms): 64 s on 16 vCPUs (AMD EPYC).", "r²SCAN single points at the full cutoff, on the fine mesh with a search for lower electronic states, and on the coarse mesh, in our DFT code, 5 runs (108 to 109 atoms): 515 to 729 s each on 16 vCPUs (AMD EPYC).", "single points in PBEsol, RPBE, optB86b-vdW, in our DFT code, 2 runs (108 to 109 atoms): 114 to 562 s each on 8 vCPUs (AMD EPYC, Intel Xeon).", "relaxations of a reference crystal or molecule in each functional, in our DFT code, 8 runs (1 to 8 atoms): 4 to 23 s each on 8 vCPUs (AMD EPYC, Intel Xeon).", "a search for forms and paths with the learned potential PET-OMat-S 1.0, which only proposes structures (109 atoms): 2,069 s on 8 vCPUs (Intel Xeon).", "a stretch of the search for the lowest path, which is many r²SCAN relaxations and elastic bands, in our DFT code, 9 runs (109 atoms): 1,137 to 3,184 s each on 16 vCPUs (AMD EPYC, Intel Xeon).", "a search for forms and paths with the learned potential PET-MAD-S 1.6, which only proposes structures (109 atoms): 2,826 s on 8 vCPUs (AMD EPYC).", "single points in HSE06, in our DFT code (109 atoms): 36 s on one H200."]}